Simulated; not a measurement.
{"formula": "Fr2LiEuAt6", "space_group": "Fm-3m", "property": "magnetic ground state among collinear orders", "method": {"name": "r²SCAN+rVV10", "program": "dft", "known_error": "On compounds whose moments are Eu's in our tests, it told rightly whether a magnet has a net moment or is an antiferromagnet in 40 of 65, gave a net moment to 25 of the 51 antiferromagnets, and gave moments to all 6 that have no magnetic order."}, "notes": ["The moments are spins alone, and a site's is that within a sphere whose radius is about 0.4 of its atom's shortest bond.", "The values with spin–orbit coupling rest on a further run, with no atom moved and the spins started along c. All the others leave it out.", "The polarisation is averaged over about 0.1 eV.", "Eu's filled 4f levels lie too high, and can add states of one spin at the Fermi level, so the polarisation may be far too large.", "Nearly all the compounds of At and Fr from which the hull is built are copies of like elements' compounds, so a missing competing phase is likelier than usual.", "r²SCAN puts Eu's filled 4f levels too high, which narrows the gap of a compound of divalent Eu or closes it, and its volume can be 5% too small. Spin–orbit coupling, left out unless a result names it, is strong in At. In our r²SCAN tests it raised four astatides' formation energies by 0.2 eV per At atom, lowered KAtF₄'s by as much, and narrowed the astatides' gaps by up to 0.9 eV."], "caution": "Some of these results are doubtful; see the notes after them.", "structure": {"cell": {"a": 12.326}, "sites": [["Fr", "8c", 0.25, 0.25, 0.25], ["Li", "4a", 0, 0, 0], ["Eu", "4b", 0.5, 0.5, 0.5], ["At", "24e", 0.2426, 0, 0]], "relaxed_in": "r²SCAN+rVV10", "starting_structure": "a guess, made by putting other elements into another crystal's structure, with its cell estimated from like compounds, by learned potentials and a fit to DFT's volumes"}, "values": {"magnetic_order": "ferromagnetic", "kind_of_order_is_decided_in_this_method": false, "net_moment_μB_per_formula_unit": 6.08, "magnetisation_T": 0.15, "site_moments_μB": {"Eu": 6.56, "At": -0.06}, "spin_polarisation_at_fermi_level_percent": 76, "with_spin_orbit": {"sizes_of_spin_moments_μB": {"Eu": 6.63}, "net_spin_moment_μB_per_formula_unit": 6.43}, "without_it_on_the_same_k_points": {"sizes_of_spin_moments_μB": {"Eu": 6.56}, "net_spin_moment_μB_per_formula_unit": 6.1}, "list_of_orders_from_another_structure_or_filling": [{"order": "spins opposed in 7/12 of the Eu–Eu pairs at 8.71 Å", "energy_meV_per_magnetic_atom": -3.7}, {"order": "parallel spins", "energy_meV_per_magnetic_atom": 0}, {"order": "spins opposed in half of the Eu–Eu pairs at 8.71 Å", "energy_meV_per_magnetic_atom": 9.2}, {"order": "spins opposed in 2/3 of the Eu–Eu pairs at 8.71 Å", "energy_meV_per_magnetic_atom": 15.5}]}, "ground_state": {"method": "r²SCAN+rVV10", "program": "dft", "energy_above_hull_meV_per_atom": 17}, "notes_on_the_results": {"notes": ["Opposed spins lay about as low or lower in the rougher runs, and that order may not have been relaxed in the structure by which parallel spins then gained, so the kind of order isn't decided.", "By their coarse meshes of k-points, the list's energies can be several meV off.", "The runs in the list of orders had another structure, spin state or filling of the orbitals than the ground state, so their energies don't measure the coupling of its spins.", "This is the lowest state found from four collinear starts. The list's distances and energies, per Eu, are from rougher runs with fewer k-points, on the structure to which parallel spins first relaxed. With the two compared states relaxed and with the full k-points, the best other state of short period (spins opposed in half of the pairs at 8.71 Å) lies 20 meV per Eu higher. An order that turns over less often, as with two layers up and two down, or unevenly, as with one spin in four, lies closer to parallel spins, at +8.8 meV per Eu with the full k-points, but isn't counted as the best other state.", "Parallel spins gain 28 meV per Eu by a distortion that changes the crystal's symmetry, to which an opposed order led.", "A distortion to a lower symmetry strains the crystal by up to 1.5%, which is averaged out in the structure that is given.", "Another order, which lay 9.2 meV per Eu above parallel spins in the rougher runs, has no final run on this state's structure. So their lead may be smaller.", "The minority spin has a gap of 3.31 eV, with the Fermi level within 0.05 eV of its lower edge.", "r²SCAN+rVV10 can choose the wrong magnetic order in a metal."]}}